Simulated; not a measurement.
{"title": "Mo dissolved in ordered Ta₄N₃", "series": ["Guests in ordered Ta₄N₃, between the sites", "Guests in ordered Ta₄N₃, on the Ta site", "Mo in conducting nitrides, between the sites", "Mo in conducting nitrides, on a metal's site"], "method": "Plane-wave PAW DFT in our DFT code, in a neutral periodic cell of the ideal crystal, of fixed size, at 0 K, with no zero-point energy or spin–orbit coupling. The learned potentials PET-MAD-S 1.6 and PET-OMat-S 1.0 proposed starting structures, and give none of the values. r²SCAN relaxed them with quicker settings: a 2×2×2 k-mesh, a smearing of 0.2 eV, coarser grids, larger cores for a host's late metals, and plane waves that fade out around 390 eV. r²SCAN's energies are single points at those structures, on a 6×6×6 mesh (interpolated from a coarser one) with that cutoff at 510 eV and a search for lower electronic and magnetic states, and are extrapolated from a smearing of 0.1 eV to none. PBEsol, RPBE and optB86b-vdW gave single points on the coarse mesh, with spin only where r²SCAN has moments and with those structures stretched to each one's own lattice, and take r²SCAN's correction for the mesh. Tantalum has 13 valence electrons.", "definitions": "A solution energy is that of putting one guest atom in the crystal, and is positive where that costs energy. The guest comes from body-centred cubic Mo. A removed host atom joins its own pure element (body-centred cubic Ta; N₂ gas), so energies for different sites aren't for one equilibrium. A relaxation volume is by how much the defect would swell the crystal at a fixed shape (which the bulk modulus also assumes), from the cell's pressure. The strain energy is roughly what that swelling would take off the solution energy, and hasn't been taken off.", "known_errors": "These solution energies haven't been checked against measurements. In tests, a final mesh 1.6 times as dense moved 9 solution energies by 0.03 eV on average (0.9% of their size, and 0.06 eV at most). Cells of twice the size moved 15 solution energies by 0.05 eV on average (1.4% of their size, and 0.19 eV at most). VASP in our DFT code's place moved 9 solution energies by 0.01 eV on average (0.3% of their size, and 0.03 eV at most).", "host": {"name": "ordered Ta₄N₃", "structure": "Nb₄N₃ type, which is rock salt with ordered vacancies on a quarter of the nitrogen sites", "space_group": "I4/mmm (139)", "r²SCAN lattice constants, Å": [4.381, 4.381, 8.578], "r²SCAN bulk modulus, GPa": 324, "supercell": "112 sites, at least 12.26 Å from their images", "formation energy, eV per atom": {"r²SCAN": -1.06, "PBEsol": -1.1, "RPBE": -0.75, "optB86b-vdW": -1.09}, "r²SCAN mean Bader charges, e": {"Ta": 1.41, "N": -1.89}}, "sites": {"on the Ta site": {"solution energy, eV": {"against pure Ta": {"r²SCAN": 1.13, "PBEsol": 0.97, "RPBE": 0.98, "optB86b-vdW": 0.99}}, "agreement": "r²SCAN, PBEsol, RPBE and optB86b-vdW put it from 0.97 to 1.13 eV, a spread of 14% of r²SCAN's value.", "in r²SCAN": {"guest's nearest atoms' distances, Å": {"N": [2.14, 2.14, 2.19, 2.19]}, "guest's Bader charge, e": 0.79, "guest's Bader volume, Å³": 14.1, "guest's moment, μB": 0.0, "relaxation volume, Å³": -1.8, "those distances in the perfect crystal, Å": {"N": [2.14, 2.14, 2.19, 2.19]}, "guest's distance from the site, Å": 0.01, "largest move of a host atom, Å": 0.04, "strain energy of the fixed cell, eV": 0.0, "atoms around the guest (x y z from it, Å)": "N 0.00 0.00 2.14; N 0.00 0.00 -2.14; N 0.00 -2.19 -0.01; N 0.00 2.19 -0.01; Ta 2.18 0.00 1.99; Ta -2.19 0.00 1.99; Ta 2.18 0.00 -2.01; Ta -2.18 0.00 -2.01; Ta 2.18 -2.19 -0.01; Ta 2.18 2.19 -0.01; Ta -2.18 -2.19 -0.01; Ta -2.18 2.19 -0.01; Ta 0.00 -2.18 2.26; Ta 0.00 2.18 2.26; Ta 0.00 -2.18 -2.28; Ta 0.00 2.18 -2.28", "each Wyckoff site's energy over the lowest, with the quicker settings, eV": [["4c", 0.0], ["4e", 0.05]]}}, "added, as an interstitial": {"solution energy, eV": {"r²SCAN": 8.38, "PBEsol": 8.15, "RPBE": 7.89, "optB86b-vdW": 8.0}, "agreement": "r²SCAN, PBEsol, RPBE and optB86b-vdW put it from 7.89 to 8.38 eV, a spread of 6% of r²SCAN's value.", "in r²SCAN": {"form": "The guest lies off the sites, 1.69 Å from the nearest.", "guest's nearest atoms' distances, Å": {"N": [2.3, 2.3, 2.34], "Ta": [2.36, 2.36, 2.36, 2.63, 2.78, 2.78, 2.95]}, "guest's Bader charge, e": -0.21, "guest's Bader volume, Å³": 14.2, "guest's moment, μB": 0.0, "relaxation volume, Å³": 19.1, "atoms around the guest (x y z from it, Å)": "N 0.54 1.58 1.58; N -1.58 -0.54 1.58; N -1.62 1.62 -0.49; Ta 0.71 2.15 -0.66; Ta -2.15 -0.71 -0.66; Ta 0.84 -0.84 2.04; Ta 0.49 -0.49 -2.54; Ta 0.49 -2.69 -0.46; Ta 2.69 -0.49 -0.46; Ta -1.64 1.64 1.83; N 0.56 1.76 -2.71; N -1.76 -0.56 -2.71; N 2.77 1.73 -0.48; N -1.73 -2.77 -0.48; N 0.53 -2.85 1.69; N 2.86 -0.53 1.69", "strain energy of the fixed cell, eV": 0.28}}}, "notes_on_the_results": {"doubts": ["In r²SCAN this ideal crystal would gain by forming vacancies at any chemical potentials, so a real one probably differs from it, and nothing is given for an equilibrium."]}, "run_times": ["r²SCAN relaxation of the perfect supercell, in our DFT code (112 atoms): 73 s on 16 vCPUs (AMD EPYC).", "r²SCAN single points at the full cutoff, on the fine mesh with a search for lower electronic states, and on the coarse mesh, in our DFT code, 7 runs (112 to 113 atoms): 1,028 to 3,723 s each on 16 vCPUs (AMD EPYC, AMD EPYC 9755, Intel Xeon).", "single points in PBEsol, RPBE, optB86b-vdW, in our DFT code, 3 runs (112 to 113 atoms): 108 to 797 s each on 8 vCPUs (AMD EPYC).", "relaxations of a reference crystal or molecule in each functional, in our DFT code, 8 runs (1 to 7 atoms): 5 to 128 s each on 8 vCPUs (AMD EPYC).", "a search for single sites' forms with the learned potential PET-MAD-S 1.6, which only proposes structures (112 atoms): 299 s on 4 vCPUs (AMD EPYC).", "r²SCAN relaxations of one site, in our DFT code (112 atoms): 460 s on 8 vCPUs (AMD EPYC).", "r²SCAN single points at the full cutoff, on the fine mesh with a search for lower electronic states, and on the coarse mesh, in our DFT code (112 atoms): 798 s on 32 vCPUs (Intel Xeon).", "a search for forms and paths with the learned potential PET-MAD-S 1.6, which only proposes structures, 2 runs (113 atoms): 2,316 to 3,461 s each on 8 vCPUs (AMD EPYC, Intel Xeon).", "a stretch of the search for the lowest path, which is many r²SCAN relaxations and elastic bands, in our DFT code, 7 runs (113 atoms): 831 to 4,021 s each on 16 vCPUs (AMD EPYC, Intel Xeon).", "single points in HSE06, in our DFT code (113 atoms): 54 s on one H100."]}